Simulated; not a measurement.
{"title": "Ordered monolayers of R–SH (R = biphenyl-4-yl) on bare wurtzite ZnO(10-10)", "method": "Plane-wave PAW DFT in VASP 6.6.1, at 0 K with no vibrations. rev-vdW-DF2 relaxed the structures, and r²SCAN+rVV10, optB88-vdW and BEEF-vdW are single points on those. The three vdW-DFs use VASP's recommended PAW datasets at 500 eV, and r²SCAN+rVV10 harder ones at 600 eV. The single points have real-space projectors, a dipole correction and on a metal a finer mesh of k-points than the relaxations. Smearing is Gaussian, of 0.15 eV on a metal and otherwise 0.03, and energies are extrapolated to none. At each density, rigid molecules with extended chains were packed from random starts, the learned potential PET-MAD-S with D3 relaxed and varied the best of those, and DFT relaxed the lowest few. The free molecule is the lowest of up to four conformers, with its chain extended. A second search on the potential began from the lowest arrangements of the heads and their protons that it had found with ethyl tails.", "known_errors": "This kind of calculation missed our marks against measured monolayers, each of which was compared at its measured density, or else at the one with the lowest energy per molecule. For 33 layers the change of work function was off by 0.5 to 0.6 eV (69 to 87%, by the functional), mostly too negative, which is about as poor as guessing one value. Only 8 of those were measured from a clean face, and there rev-vdW-DF2 was off by 0.4 eV (56%). The tilts of 22 were off by 23° (109%), mostly too large. The thicknesses of 13 were off by 18%, and the densities of 18 by 19%, both mostly too small. The energies are unchecked. A second, harder search of 55 random layers found a packing over 0.1 eV lower for 3 of them, by up to 0.3 eV (16%). It moved their changes of work function, which depend strongly on the packing, by about 0.14 eV (12%) on average, and by up to 1.6 eV. Finer k-points moved 16 layers' energies by at most 0.02 eV (0.3% on average). The layer is a perfect crystal with at most three molecules in its cell, on a flat face. So small a cell can space the heads unevenly, which overstates a layer's crowding. A real layer has disordered chains, domains and pinholes, and may rebuild the face, as thiolates do on Cu, Ag and Au by binding adatoms. The search started from the stated form of the head, with acidic protons free to move, so another form may be lower. No barrier to forming the layer, or to its falling apart, was calculated. The energies leave out the entropy that a gas loses on binding, and any solvent, so they don't by themselves say which density forms. ", "face": {"name": "bare wurtzite ZnO(10-10)", "made": "The slab was cut from the bulk crystal, with 4 bilayers, of which the lowest 2 are held. Its back is bare and relaxed. It keeps the lattice constants of r²SCAN+rVV10, and was relaxed again in each layer's own cell."}, "molecule": {"formula": "C₁₂H₁₀S", "smiles": "Sc1ccc(cc1)c1ccccc1", "R": "biphenyl-4-yl"}, "equation": "R–SH → RS* + H*", "notation": "* marks what is on the face, and a negative energy is downhill from the clean face and the gas. The H* is on one of the face's anions. A tilt is from the face's normal, and the thickness runs from the clean face's highest atom to each molecule's highest, both other than H, and is averaged over the cell's molecules. The change of work function is that of the vacuum level over the face, against that under the slab. It leaves out band bending.", "layers": [{"molecules_per_nm²": 3.98, "area_per_molecule_Å²": 25.1, "molecules_in_the_cell": 2, "k_points": "2×3", "energy_of_the_equation_per_molecule_eV": {"rev-vdW-DF2": -2.53, "r²SCAN+rVV10": -2.73, "optB88-vdW": -2.86, "BEEF-vdW": -2.16}, "energy_per_area_in_rev-vdW-DF2_eV_per_nm²": -10.1, "change_of_work_function_eV": {"rev-vdW-DF2": -0.53, "r²SCAN+rVV10": -0.45, "optB88-vdW": -0.52, "BEEF-vdW": -0.39}, "tilt_of_each_tail_degrees": [37, 32], "thickness_Å": 9.2, "each_molecule's_bonds_to_the_face_Å": ["S–Zn 2.26", "S–Zn 2.37, S–Zn 2.39"], "packings_relaxed_with_the_potential": 407, "DFT's_other_packings_above_it_eV_per_molecule": [0.01, 0.1]}, {"molecules_per_nm²": 2.98, "area_per_molecule_Å²": 33.5, "molecules_in_the_cell": 1, "k_points": "3×3", "energy_of_the_equation_per_molecule_eV": {"rev-vdW-DF2": -2.65, "r²SCAN+rVV10": -2.86, "optB88-vdW": -2.98, "BEEF-vdW": -2.36}, "energy_per_area_in_rev-vdW-DF2_eV_per_nm²": -7.9, "change_of_work_function_eV": {"rev-vdW-DF2": -0.71, "r²SCAN+rVV10": -0.63, "optB88-vdW": -0.71, "BEEF-vdW": -0.61}, "tilt_of_each_tail_degrees": [50], "thickness_Å": 7.4, "each_molecule's_bonds_to_the_face_Å": ["S–Zn 2.37, S–Zn 2.45"], "packings_relaxed_with_the_potential": 184, "DFT's_other_packings_above_it_eV_per_molecule": [0.15, 0.21]}, {"molecules_per_nm²": 2.39, "area_per_molecule_Å²": 41.9, "molecules_in_the_cell": 2, "k_points": "1×3", "energy_of_the_equation_per_molecule_eV": {"rev-vdW-DF2": -2.59, "r²SCAN+rVV10": -2.87, "optB88-vdW": -2.91, "BEEF-vdW": -2.11}, "energy_per_area_in_rev-vdW-DF2_eV_per_nm²": -6.2, "change_of_work_function_eV": {"rev-vdW-DF2": -0.69, "r²SCAN+rVV10": -0.62, "optB88-vdW": -0.69, "BEEF-vdW": -0.59}, "tilt_of_each_tail_degrees": [79, 51], "thickness_Å": 6.1, "each_molecule's_bonds_to_the_face_Å": ["S–Zn 2.29", "S–Zn 2.37, S–Zn 2.41"], "packings_relaxed_with_the_potential": 399, "DFT's_other_packings_above_it_eV_per_molecule": [0.03, 0.04, 0.18]}], "between_the_densities": {"molecules_per_nm²_with_the_lowest_energy_per_molecule": {"rev-vdW-DF2": 2.98, "r²SCAN+rVV10": 2.39, "optB88-vdW": 2.98, "BEEF-vdW": 2.98}, "one_density_is_within_0.05_eV_of_the_lowest_in_every_method": true, "energy_of_each_added_molecule_eV": {"from 2.39 to 2.98 per nm²": {"rev-vdW-DF2": -2.9, "r²SCAN+rVV10": -2.8, "optB88-vdW": -3.3, "BEEF-vdW": -3.3}, "from 2.98 to 3.98 per nm²": {"rev-vdW-DF2": -2.2, "r²SCAN+rVV10": -2.4, "optB88-vdW": -2.5, "BEEF-vdW": -1.6}}, "note": "An added molecule's energy is a small difference between two layers, which magnifies their errors several times."}, "structure_of_one_layer": {"molecules_per_nm²": 3.98, "cell_Å": [[-6.451, 5.196, 0.0], [-3.226, -5.196, 0.0], [0.0, 0.0, 42.0]], "atoms_Å": ["Zn -8.07 0.16 1.34 held", "O -4.84 1.97 1.00 held", "Zn -3.23 2.58 1.82 held", "O -6.46 -0.66 1.96 held", "Zn -6.45 5.18 3.88 held", "O -6.45 1.94 3.77 held", "Zn -4.84 2.56 4.68 held", "O -8.06 -0.67 4.76 held", "Zn -8.07 -0.01 6.64", "O -4.83 1.92 6.57", "Zn -6.45 2.56 7.50", "O -6.45 4.56 7.64", "Zn -6.39 -0.10 9.43", "O -6.48 1.89 9.32", "Zn -4.92 2.32 10.55", "O -8.07 -0.77 10.47", "Zn -4.84 0.16 1.34 held", "O -4.84 -3.22 1.00 held", "Zn -3.23 -2.62 1.82 held", "O -3.23 -0.66 1.96 held", "Zn -6.45 -0.02 3.88 held", "O -3.22 1.94 3.77 held", "Zn -4.84 -2.64 4.68 held", "O -4.84 -0.67 4.76 held", "Zn -4.83 -0.07 6.66", "O -4.82 -3.23 6.63", "Zn -3.25 2.51 7.61", "O -6.48 -0.70 7.56", "Zn -3.28 -0.03 9.51", "O -3.28 1.96 9.52", "Zn -4.89 -2.56 10.63", "O -4.84 -0.66 10.40", "Zn -1.62 0.16 1.34 held", "O -8.07 1.97 1.00 held", "Zn -6.45 2.58 1.82 held", "O -6.46 4.54 1.96 held", "Zn -3.23 -0.02 3.88 held", "O -3.22 -3.26 3.77 held", "Zn -8.06 2.56 4.68 held", "O -1.61 -0.67 4.76 held", "Zn -1.61 -0.02 6.64", "O -8.10 1.96 6.59", "Zn -3.23 -2.64 7.65", "O -3.20 -0.65 7.62", "Zn -6.44 5.20 9.48", "O -3.20 -3.23 9.60", "Zn -1.53 -2.74 10.52", "O -1.59 -0.71 10.48", "S -5.39 -3.64 12.55", "C -5.01 -2.54 13.90", "C -4.74 -1.18 13.72", "C -4.59 -0.34 14.83", "C -4.69 -0.83 16.15", "C -4.93 -2.21 16.30", "C -5.09 -3.05 15.20", "C -4.55 0.06 17.33", "C -4.34 -0.47 18.62", "C -4.21 0.36 19.73", "C -4.28 1.75 19.59", "C -4.50 2.29 18.32", "C -4.64 1.46 17.21", "H -4.67 -0.75 12.72", "H -4.37 0.71 14.65", "H -5.02 -2.65 17.29", "H -5.29 -4.11 15.36", "H -4.24 -1.55 18.76", "H -4.05 -0.08 20.72", "H -4.17 2.41 20.45", "H -4.55 3.38 18.19", "H -4.83 1.91 16.24", "S -9.74 -3.43 12.24", "C -9.68 -2.28 13.59", "C -8.48 -1.62 13.90", "C -8.40 -0.83 15.05", "C -9.49 -0.67 15.92", "C -10.69 -1.32 15.56", "C -10.79 -2.11 14.42", "C -9.38 0.10 17.18", "C -10.35 -0.00 18.19", "C -10.21 0.68 19.40", "C -9.09 1.48 19.63", "C -8.12 1.60 18.64", "C -8.27 0.93 17.43", "H -7.59 -1.77 13.29", "H -7.43 -0.37 15.27", "H -11.58 -1.22 16.18", "H -11.74 -2.61 14.19", "H -11.23 -0.64 18.05", "H -10.99 0.57 20.16", "H -8.97 2.00 20.59", "H -7.23 2.22 18.80", "H -7.49 1.07 16.67", "H -8.00 -0.42 11.38", "H -1.59 -0.31 11.39"]}, "run_times": ["rev-vdW-DF2 relaxation of a molecule in VASP, with the learned potential PET-MAD-S choosing the steps (23 atoms): 359 s on 32 vCPUs (AMD EPYC).", "single points of a molecule in VASP, in rev-vdW-DF2, optB88-vdW, BEEF-vdW (23 atoms): 350 s on 32 vCPUs (AMD EPYC).", "single points of a molecule in VASP, in r²SCAN+rVV10 (23 atoms): 216 s on 32 vCPUs (Intel Xeon).", "search over packings with the learned potential PET-MAD-S and D3, 12 runs (66 to 126 atoms): 388 to 1,459 s each on 32 vCPUs (AMD EPYC, Intel Xeon).", "rev-vdW-DF2 relaxation in VASP, with the learned potential PET-MAD-S choosing the steps, 13 runs (55 to 126 atoms): 313 to 2,869 s each on 32 vCPUs (AMD EPYC, Intel Xeon).", "rev-vdW-DF2 relaxation in VASP, with the learned potential PET-MAD-S choosing the steps, 6 runs (32 to 48 atoms): 331 to 1,380 s each on 16 vCPUs (AMD EPYC).", "single points in VASP, in rev-vdW-DF2, optB88-vdW, BEEF-vdW, 4 runs (55 to 126 atoms): 769 to 2,716 s each on 32 vCPUs (AMD EPYC, Intel Xeon).", "single points in VASP, in r²SCAN+rVV10, 6 runs (32 to 126 atoms): 625 to 2,054 s each on 32 vCPUs (AMD EPYC, Intel Xeon).", "single points in VASP, in rev-vdW-DF2, with spin, 3 runs (55 to 126 atoms): 335 to 1,285 s each on 32 vCPUs (AMD EPYC, Intel Xeon).", "single points in VASP, in rev-vdW-DF2, optB88-vdW, BEEF-vdW, 2 runs (32 to 48 atoms): 1,223 to 1,798 s each on 16 vCPUs (AMD EPYC).", "search over packings with the learned potential PET-MAD-S and D3, 6 runs (41 to 55 atoms): 111 to 229 s each on 16 vCPUs (AMD EPYC, Intel Xeon)."]}